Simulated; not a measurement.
{"formula": "NbMnNi", "space_group": "Amm2", "property": "a calculation that gave no result", "of": {"calculation": "magnetocrystalline anisotropy", "settings": {"functional": "r2SCAN", "self-consistent": false}}, "method": {"name": "magnetocrystalline anisotropy, for the crystal as relaxed in r²SCAN", "program": "dft"}, "notes": ["The remaining notes are on the crystal's structure and ground state.", "A non-collinear magnetic order, of which none was calculated, may be lower.", "r²SCAN can give a metal moments that are too large, or that the real one lacks, and can choose the wrong order.", "r²SCAN's large moments on Mn made several metals' volumes over 5% too large in our tests."], "caution": "The crystal's structure or ground state is in some doubt; see the notes after the results.", "structure": {"cell": {"a": 7.948, "b": 4.862, "c": 8.432}, "sites": [["Nb", "4c", 0.1922, 0, 0], ["Nb", "4c", 0.3143, 0, 0.3336], ["Mn", "2a", 0, 0, 0.4921], ["Mn", "2b", 0.5, 0, 0.8226], ["Mn", "4d", 0, 0.2488, 0.2473], ["Ni", "4c", 0.249, 0, 0.6591], ["Ni", "4e", 0.5, 0.2468, 0.0709]], "relaxed_in": "r²SCAN", "starting_structure": "a guess, made by putting other elements into another crystal's structure, and relaxing or resizing it with learned potentials"}, "ground_state": {"method": "r²SCAN", "program": "dft", "energy_above_hull_meV_per_atom": 58, "magnetic_order": "ferrimagnetic"}, "notes_on_the_results": {"notes": ["The anisotropy is not settled, since the spins' response to spin–orbit coupling comes out unstable. An unstable response may be the method's fault, or the calculated collinear order may be no minimum.", "The remaining notes are on the crystal's structure and ground state.", "In its magnetic order, a distortion strains the crystal by up to 0.8% and shifts atoms by up to 0.02 Å, which is averaged out in the structure that is given."]}, "run_times": {"this_calculation": ["r²SCAN single point with force-theorem magnetic anisotropy, stopped by an error, 3 runs (12 atoms, 256 k-points, spin-polarised): 1.9 to 4.0 min each on 16 vCPUs (AMD EPYC), summing to 9.2 min."]}}